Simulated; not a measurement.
{"title": "A metal's adatom takes a ligand from the terrace and desorbs (the metal and its face: Ni on Ni(111); the element that it takes: F; the atoms of that element that it already has: 1; its other ligands, which are O atoms: 0; the atoms of that element on the cell's terrace: 9)", "sort": "a metal's adatom takes a ligand from the terrace and desorbs", "series": [{"series": "A metal's adatom takes a ligand from the terrace and desorbs (the element that it takes: F; the atoms of that element that it already has: 1; its other ligands, which are O atoms: 0; the atoms of that element on the cell's terrace: 9)", "what_changes": "the metal and its face", "here": "Ni on Ni(111)"}, {"series": "A metal's adatom takes a ligand from the terrace and desorbs (the metal and its face: Ni on Ni(111); the element that it takes: F; the atoms of that element that it already has: 1; its other ligands, which are O atoms: 0)", "what_changes": "the atoms of that element on the cell's terrace", "here": 9}], "method": "The structures were to be converged with r²SCAN+rVV10 on a slab, in the DFT code, after any search for them with a learned potential.", "no_result": "The step wasn't searched, since in a learned potential none of 192 starts relaxed to such a site. DFT didn't test that.", "run_times": ["search for an adatom's site with the learned potential PET-MAD and D3(BJ), 2 runs (75 atoms): 724 to 733 s each on 16 vCPUs (AMD EPYC, Intel Xeon).", "r²SCAN+rVV10 relaxations of a molecule in the DFT code, from several shapes and spins (3 atoms): 1,882 s on 8 vCPUs (Intel Xeon)."]}